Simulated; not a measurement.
{"material": "P-4m2 HgCdTe₂(100) [zincblende (110)] on Immm K₂PtS₂(001)", "family": "junctions of semiconductors and insulators", "design": {"substrate": "K2PtS2", "film": "HgCdTe2", "fit": 1}, "method": "One abrupt interface between two stoichiometric slabs in vacuum, at 0 K, with the film strained to the substrate. Indices are on the axes of each space group's standard setting. Each crystal was relaxed beforehand in r²SCAN+rVV10 in VASP. The learned potential PET-MAD ranked its faces and endings, and with D3 chose the arrangement, and but for magnetic metals and some other magnets set the film's thinning and inner displacements and each slab's far face, which DFT holds as they are. r²SCAN+rVV10 in our DFT code (PAW, 480 eV, dipole correction) relaxed up to 6 Å on each side of the interface, and the same atoms of each slab alone, for up to three pairs of endings. The values are those of the pair with the highest work of separation less the cost of its two cuts, which is the potential's less what the bare slabs gain in DFT. Band edges are those of the unstrained bulk crystals in HSE06, plus any spin–orbit shift from r²SCAN in VASP, lined up by the atoms' potentials in each slab's middle, and followed to the interface along any field there.", "check_against_measurements": {"summary": "The valence offsets were compared with published measurements on 103 pairs, whatever face was measured, and the conduction offsets on 40, many of them derived from measured gaps. They were 0.91 and 0.93 eV off (root mean square). Half of the valence offsets were within 0.38 eV, but 19 missed by over 1 eV, and the worst by 3.9 eV. Sorted afterwards, those with a face that is said to be made neutral by a partly filled plane, or with a warning of a field, did no better than predicting no change, and those with a gap of over 6 eV were about 1.2 eV off. The work and the dipole are unchecked. About a fifth of the library was added after this comparison: most of its magnets, ordered alloys and semimetals, every crystal of over 24 atoms, and those with Pr, Nd or a noble gas.", "properties": {"valence offset": {"bar": "missed, with a mean error in a change of 0.92 eV, against a bar of 0.35 and 1.76 for predicting no change", "least_change_taken_as_resolved": "0.95 eV"}, "conduction offset": {"bar": "missed, with a mean error in a change of 0.70 eV, against a bar of 0.35 and 1.42 for predicting no change", "least_change_taken_as_resolved": "0.95 eV"}}}, "known_limit": "Our DFT code often warns that a k-mesh, which is shifted off Γ, lacks the crystal's symmetry. For 107 bulk crystals with that warning, the HSE06 gaps were within 0.1 eV of VASP's. Its effect on the slabs is untested.", "warnings": ["Spin–orbit coupling may close or invert HgCdTe₂'s gap, which these edges don't allow for, so they may be out by a few tenths of an eV.", "Under this face, HgCdTe₂'s ordered cell has planes with unlike shares of Hg and Cd, where a random alloy's are alike. So its bare levels and the values belong to this ordering and ending, and needn't be the alloy's.", "HgCdTe₂ is a small ordered cell, which stands for a crystal whose mixed atoms are usually disordered. Its gap and band edges may differ from a random one's by a few tenths of an eV.", "Nothing tests how far the two crystals would react in time, or whether this interface could be grown. Other faces, endings or oxygen contents can give very different values."], "caution": "Some of these results are doubtful; see the notes after them.", "substrate": {"formula": "K2PtS2", "space_group": "Immm", "lattice_lengths_A": [3.61, 7.057, 9.307], "face": "(001)", "cells_in_the_ending": 1, "outer_planes_before_relaxing": "K, PtS₂ at 1.8 Å", "on_the_relaxed_bare_face": "each element's outermost atom lies at a depth of 0.0 Å for K, 1.5 Å for Pt and 1.5 Å for S", "hse06_gap_eV": 2.4, "r2scan_rvv10_gap_without_spin_orbit_coupling_eV": 1.49, "spin_orbit_coupling_included": true, "bare_ionisation_energy_eV": 2.68, "bare_electron_affinity_eV": 0.27}, "film": {"formula": "HgCdTe2", "space_group": "P-4m2", "lattice_lengths_A": [4.609, 4.609, 6.555], "face": "(100)", "cells_in_the_ending": 1, "outer_planes_before_relaxing": "HgTe, CdTe at 2.3 Å", "on_the_relaxed_bare_face": "each element's outermost atom lies at a depth of 0.0 Å for Te, 0.8 Å for Hg and 2.4 Å for Cd", "note": "The lattice lengths are the unstrained crystal's, and the bare levels the strained film's.", "hse06_gap_eV": 0.43, "r2scan_rvv10_gap_without_spin_orbit_coupling_eV": 0.29, "spin_orbit_coupling_included": true, "bare_ionisation_energy_eV": 5.2, "bare_electron_affinity_eV": 4.77}, "fit": "5 cells of HgCdTe₂(100) on 6 of K₂PtS₂(001), with [011] along [110], in 152.9 Å² and 250 atoms; the film is strained by +3.4% and −2.1% in the plane and +0.1% along its normal", "values": {"valence_offset_eV": -0.4, "conduction_offset_eV": -2.37, "work_of_separation_J_per_m2": 0.29, "shortest_distance_across_A": 3.36, "interface_dipole_eV": 2.13, "alignment": "staggered (type II), with the lower conduction edge in HgCdTe₂ and the higher valence edge in K₂PtS₂"}, "standard_errors": {"valence_offset_eV": 0.2, "conduction_offset_eV": 0.2, "interface_dipole_eV": 0.2, "shortest_distance_across_A": 0.01}, "definitions": {"valence_offset_eV": "The film's valence edge less the substrate's.", "conduction_offset_eV": "The film's conduction edge less the substrate's.", "work_of_separation_J_per_m2": "The energy to part the interface into two relaxed slabs, with the film still strained.", "shortest_distance_across_A": "The shortest distance between an atom of the substrate and one of the film.", "interface_dipole_eV": "How far joining raises the film's levels against the substrate's, from where a common vacuum level puts them.", "standard_errors": "Rough allowances for tied endings, a field in a slab, charge in r²SCAN's bands or a semimetal's gap on the k-mesh. They aren't statistical, and leave out the method's own error."}, "search": ["the learned potential PET-MAD, with D3's dispersion, relaxed 32 placings of 2 pairs of endings, and has a work of separation of 0.42 J/m² for this one", "K₂PtS₂ ends, before relaxing and in one cell of its face, in K, PtS₂ at 1.8 Å", "HgCdTe₂ ends, before relaxing and in one cell of its face, in HgTe, CdTe at 2.3 Å", "HgCdTe₂'s indices are on its ordered cell's axes, and its (100) is the (110) face of its parent zincblende"], "other_endings": ["in the same DFT with HgCdTe₂ ending in CdTe, HgTe at 2.3 Å, which ranks 0.01 J/m² behind: valence offset −0.38 eV, conduction offset −2.35 eV, dipole +2.06 eV and work of separation 0.28 J/m², with a bare ionisation energy of 5.11 eV for HgCdTe₂ and Te–K nearest across (its joined cell's furthest atom, of Cd, moved 0.90 Å; less sure, for a field in a slab and charge in r²SCAN's own bands)", "another pair of endings ties with the first, in this ranking or in the potential's alone, so its values could have come first"], "bonding": "shortest distance across 3.36 Å (Te–K, the film's atom first); contacts within 1.17 times their covalent radii and 0.7 Å of both atoms' shortest: Te–K 4.6 per nm² at 3.36–3.81 Å, Hg–K 0.7 per nm² at 3.65 Å", "structure": {"cell_A": [[3.61, 7.057, 0.0], [-18.051, 7.057, 0.0], [0.0, 0.0, 60.48]], "symbols": "K Pt S S K K Pt S S K K Pt S S K K Pt S S K K Pt S S K K Pt S S K K Pt S S K K Pt S S K K Pt S S K K Pt S S K K Pt S S K K Pt S S K K Pt S S K K Pt S S K K Pt S S K K Pt S S K K Pt S S K K Pt S S K K Pt S S K K Pt S S K K Pt S S K K Pt S S K K Pt S S K K Pt S S K K Pt S S K K Pt S S K K Pt S S K K Pt S S K K Pt S S K K Pt S S K Cd Te Hg Te Cd Te Hg Te Cd Te Hg Te Cd Te Hg Te Cd Te Hg Te Cd Te Hg Te Cd Te Hg Te Cd Te Hg Te Cd Te Hg Te Cd Te Hg Te Cd Te Hg Te Cd Te Hg Te Cd Te Hg Te Cd Te Hg Te Cd Te Hg Te Cd Te Hg Te Cd Te Hg Te Cd Te Hg Te Cd Te Hg Te Cd Te Hg Te Cd Te Hg Te Cd Te Hg Te Cd Te Hg Te Cd Te Hg Te Cd Te Hg Te", "substrate_atoms": 150, "positions_from_the_learned_potential_A": [[-12.63, 10.59, 7.37], [-12.64, 7.06, 8.89], [-10.83, 8.59, 8.89], [-10.83, 12.59, 8.89], [-12.64, 10.59, 10.78], [-10.83, 7.06, 11.78], [-10.83, 10.59, 13.6], [-12.64, 12.12, 13.6], [-12.64, 9.05, 13.6], [-10.83, 7.06, 15.39], [-12.64, 10.59, 16.46], [-12.64, 7.06, 18.25], [-10.83, 8.59, 18.25], [-10.83, 12.58, 18.25], [-12.64, 10.59, 20.04], [-10.83, 7.06, 21.11], [-10.83, 10.59, 22.9], [-12.64, 12.12, 22.9], [-12.64, 9.05, 22.9], [-10.83, 7.06, 24.75], [-12.63, 10.59, 25.76], [-12.62, 7.07, 27.58], [-14.44, 8.59, 27.54], [-14.44, 12.58, 27.58], [-12.6, 10.58, 29.1], [-9.02, 10.59, 7.37], [-9.03, 7.06, 8.89], [-7.22, 8.59, 8.89], [-10.83, 5.53, 8.89], [-9.03, 10.59, 10.78], [-7.22, 7.06, 11.78], [-7.22, 10.59, 13.6], [-12.64, 5.06, 13.6], [-9.03, 9.05, 13.6], [-7.22, 7.06, 15.39], [-9.03, 10.59, 16.46], [-9.03, 7.06, 18.25], [-7.22, 8.59, 18.25], [-10.83, 5.52, 18.25], [-9.03, 10.59, 20.04], [-7.22, 7.06, 21.11], [-7.22, 10.59, 22.9], [-12.64, 5.06, 22.9], [-9.03, 9.05, 22.9], [-7.22, 7.05, 24.73], [-9.01, 10.59, 25.8], [-9.01, 7.05, 27.57], [-10.8, 8.59, 27.58], [-10.8, 12.59, 27.58], [-8.93, 10.58, 29.45], [-9.02, 3.53, 7.37], [-5.42, 7.06, 8.89], [-3.61, 8.59, 8.89], [-7.22, 5.53, 8.89], [-5.42, 10.59, 10.78], [-3.61, 7.06, 11.78], [-7.22, 3.53, 13.6], [-9.03, 5.06, 13.6], [-5.42, 9.05, 13.6], [-3.61, 7.06, 15.39], [-5.42, 10.59, 16.46], [-5.42, 7.06, 18.25], [-3.61, 8.59, 18.25], [-7.22, 5.52, 18.25], [-5.42, 10.59, 20.04], [-3.61, 7.06, 21.11], [-7.22, 3.53, 22.9], [-9.03, 5.06, 22.9], [-5.42, 9.05, 22.9], [-3.61, 7.06, 24.74], [-9.01, 3.53, 25.75], [-5.4, 7.06, 27.56], [-7.21, 8.58, 27.53], [-10.83, 5.54, 27.56], [-9.01, 3.57, 29.09], [-5.41, 3.53, 7.37], [-1.81, 7.06, 8.89], [-3.61, 1.53, 8.89], [-3.61, 5.53, 8.89], [-5.42, 3.53, 10.78], [0.0, 7.06, 11.78], [-3.61, 3.53, 13.6], [-5.42, 5.06, 13.6], [-1.81, 9.05, 13.6], [-0.0, 7.06, 15.39], [-5.42, 3.53, 16.46], [-1.81, 7.06, 18.25], [-3.61, 1.54, 18.25], [-3.61, 5.52, 18.25], [-5.42, 3.53, 20.04], [-0.0, 7.06, 21.11], [-3.61, 3.53, 22.9], [-5.42, 5.06, 22.9], [-1.81, 9.05, 22.9], [0.0, 7.05, 24.75], [-5.4, 3.52, 25.78], [-1.79, 7.04, 27.58], [-3.59, 8.58, 27.56], [-7.19, 5.53, 27.55], [-5.41, 3.5, 29.3], [1.81, 3.53, 7.37], [-16.25, 7.06, 8.89], [-14.44, 8.59, 8.89], [-14.44, 12.59, 8.89], [1.8, 3.53, 10.78], [-14.44, 7.06, 11.78], [-14.44, 10.59, 13.6], [1.81, 5.06, 13.6], [-16.25, 9.05, 13.6], [-14.44, 7.06, 15.39], [1.81, 3.53, 16.46], [-16.25, 7.06, 18.25], [-14.44, 8.59, 18.25], [-14.44, 12.58, 18.25], [1.81, 3.53, 20.04], [-14.44, 7.06, 21.11], [-14.44, 10.59, 22.9], [1.81, 5.06, 22.9], [-16.25, 9.05, 22.9], [-14.43, 7.06, 24.74], [-16.24, 10.59, 25.8], [-16.23, 7.05, 27.58], [0.01, 1.52, 27.57], [0.02, 5.52, 27.61], [-16.23, 10.55, 29.36], [-1.8, 3.53, 7.37], [1.8, 7.06, 8.89], [-0.0, 1.53, 8.89], [-0.0, 5.53, 8.89], [-1.81, 3.53, 10.78], [-18.05, 7.06, 11.78], [-0.0, 3.53, 13.6], [-1.81, 5.06, 13.6], [-1.81, 1.99, 13.6], [3.61, 7.06, 15.39], [-1.81, 3.53, 16.46], [1.81, 7.06, 18.25], [-0.0, 1.54, 18.25], [-0.0, 5.52, 18.25], [-1.81, 3.53, 20.04], [3.61, 7.06, 21.11], [-0.0, 3.53, 22.9], [-1.81, 5.06, 22.9], [-1.81, 1.99, 22.9], [-14.44, 14.11, 24.75], [-1.79, 3.52, 25.78], [1.82, 7.05, 27.59], [-3.6, 1.52, 27.56], [-3.6, 5.52, 27.54], [-1.84, 3.51, 29.24], [-13.57, 5.51, 52.32], [-10.0, 9.88, 53.11], [-11.27, 9.27, 50.69], [-11.64, 6.42, 50.54], [-13.17, 5.7, 48.28], [-9.87, 9.93, 48.28], [-11.38, 9.26, 45.98], [-11.71, 6.42, 45.97], [-13.17, 5.7, 43.67], [-9.87, 9.93, 43.67], [-11.38, 9.26, 41.37], [-11.71, 6.42, 41.36], [-13.17, 5.7, 39.06], [-9.87, 9.93, 39.06], [-11.38, 9.26, 36.75], [-11.71, 6.42, 36.75], [-13.08, 5.71, 34.39], [-9.89, 9.94, 34.39], [-11.84, 8.97, 32.66], [-11.86, 6.3, 31.86], [-15.74, 9.75, 52.32], [-15.78, 7.05, 53.11], [-13.44, 13.51, 50.69], [-13.8, 10.66, 50.54], [-15.34, 9.93, 48.28], [-15.65, 7.11, 48.28], [-13.55, 13.5, 45.98], [-13.87, 10.66, 45.97], [-15.34, 9.93, 43.67], [-15.65, 7.11, 43.67], [-13.55, 13.5, 41.37], [-13.87, 10.66, 41.36], [-15.34, 9.93, 39.06], [-15.65, 7.11, 39.06], [-13.55, 13.5, 36.75], [-13.87, 10.66, 36.75], [-15.34, 9.9, 34.51], [-15.61, 7.1, 34.43], [-13.99, 13.47, 32.65], [-14.02, 10.66, 32.12], [-5.63, 4.1, 52.32], [-2.06, 8.46, 53.11], [-3.33, 7.86, 50.69], [-3.7, 5.01, 50.54], [-5.23, 4.29, 48.28], [-1.93, 8.52, 48.28], [-3.44, 7.85, 45.98], [-3.76, 5.01, 45.97], [-5.23, 4.29, 43.67], [-1.93, 8.52, 43.67], [-3.44, 7.85, 41.37], [-3.76, 5.01, 41.36], [-5.23, 4.29, 39.06], [-1.93, 8.52, 39.06], [-3.44, 7.85, 36.75], [-3.76, 5.01, 36.75], [-5.16, 4.27, 34.43], [-1.94, 8.53, 34.38], [-3.9, 7.68, 32.57], [-3.79, 4.93, 32.01], [0.14, 6.93, 52.32], [0.1, 4.23, 53.11], [-1.16, 3.63, 50.69], [-1.53, 0.78, 50.54], [0.55, 7.11, 48.28], [0.23, 4.29, 48.28], [-1.28, 3.62, 45.98], [-1.6, 0.78, 45.97], [0.55, 7.11, 43.67], [0.23, 4.29, 43.67], [-1.28, 3.62, 41.37], [-1.6, 0.78, 41.36], [0.55, 7.11, 39.06], [0.23, 4.29, 39.06], [-1.28, 3.62, 36.75], [-1.6, 0.78, 36.75], [0.61, 7.25, 34.36], [0.33, 4.4, 34.51], [-1.58, 3.37, 32.85], [-1.77, 0.77, 31.82], [-7.8, 8.34, 52.32], [-7.84, 5.64, 53.11], [-9.1, 5.04, 50.69], [-5.86, 9.24, 50.54], [-7.4, 8.52, 48.28], [-7.71, 5.7, 48.28], [-9.22, 5.03, 45.98], [-5.93, 9.25, 45.97], [-7.4, 8.52, 43.67], [-7.71, 5.7, 43.67], [-9.22, 5.03, 41.37], [-5.93, 9.25, 41.36], [-7.4, 8.52, 39.06], [-7.71, 5.7, 39.06], [-9.22, 5.03, 36.75], [-5.93, 9.25, 36.75], [-7.42, 8.54, 34.49], [-7.63, 5.72, 34.46], [-9.63, 4.91, 32.75], [-6.16, 9.2, 32.02]], "relaxed_positions_A": [[-12.63, 10.59, 7.37], [-12.64, 7.06, 8.89], [-10.83, 8.59, 8.89], [-10.83, 12.59, 8.89], [-12.64, 10.59, 10.78], [-10.83, 7.06, 11.78], [-10.83, 10.59, 13.6], [-12.64, 12.12, 13.6], [-12.64, 9.05, 13.6], [-10.83, 7.06, 15.39], [-12.64, 10.59, 16.46], [-12.64, 7.06, 18.25], [-10.83, 8.59, 18.25], [-10.83, 12.58, 18.25], [-12.64, 10.59, 20.04], [-10.83, 7.06, 21.11], [-10.83, 10.59, 22.9], [-12.64, 12.12, 22.9], [-12.64, 9.05, 22.9], [-10.83, 7.06, 24.73], [-12.62, 10.59, 25.73], [-12.62, 7.08, 27.6], [-14.44, 8.58, 27.57], [-14.43, 12.59, 27.59], [-12.59, 10.59, 29.09], [-9.02, 10.59, 7.37], [-9.03, 7.06, 8.89], [-7.22, 8.59, 8.89], [-10.83, 5.53, 8.89], [-9.03, 10.59, 10.78], [-7.22, 7.06, 11.78], [-7.22, 10.59, 13.6], [-12.64, 5.06, 13.6], [-9.03, 9.05, 13.6], [-7.22, 7.06, 15.39], [-9.03, 10.59, 16.46], [-9.03, 7.06, 18.25], [-7.22, 8.59, 18.25], [-10.83, 5.52, 18.25], [-9.03, 10.59, 20.04], [-7.22, 7.06, 21.11], [-7.22, 10.59, 22.9], [-12.64, 5.06, 22.9], [-9.03, 9.05, 22.9], [-7.22, 7.06, 24.71], [-9.01, 10.59, 25.77], [-9.01, 7.05, 27.59], [-10.79, 8.58, 27.6], [-10.8, 12.6, 27.58], [-8.94, 10.55, 29.39], [-9.02, 3.53, 7.37], [-5.42, 7.06, 8.89], [-3.61, 8.59, 8.89], [-7.22, 5.53, 8.89], [-5.42, 10.59, 10.78], [-3.61, 7.06, 11.78], [-7.22, 3.53, 13.6], [-9.03, 5.06, 13.6], [-5.42, 9.05, 13.6], [-3.61, 7.06, 15.39], [-5.42, 10.59, 16.46], [-5.42, 7.06, 18.25], [-3.61, 8.59, 18.25], [-7.22, 5.52, 18.25], [-5.42, 10.59, 20.04], [-3.61, 7.06, 21.11], [-7.22, 3.53, 22.9], [-9.03, 5.06, 22.9], [-5.42, 9.05, 22.9], [-3.61, 7.06, 24.72], [-9.02, 3.53, 25.72], [-5.4, 7.06, 27.58], [-7.21, 8.58, 27.55], [-10.83, 5.54, 27.58], [-9.0, 3.59, 29.07], [-5.41, 3.53, 7.37], [-1.81, 7.06, 8.89], [-3.61, 1.53, 8.89], [-3.61, 5.53, 8.89], [-5.42, 3.53, 10.78], [0.0, 7.06, 11.78], [-3.61, 3.53, 13.6], [-5.42, 5.06, 13.6], [-1.81, 9.05, 13.6], [0.0, 7.06, 15.39], [-5.42, 3.53, 16.46], [-1.81, 7.06, 18.25], [-3.61, 1.54, 18.25], [-3.61, 5.52, 18.25], [-5.42, 3.53, 20.04], [0.0, 7.06, 21.11], [-3.61, 3.53, 22.9], [-5.42, 5.06, 22.9], [-1.81, 9.05, 22.9], [0.0, 7.05, 24.73], [-5.4, 3.53, 25.75], [-1.79, 7.05, 27.6], [-3.59, 8.58, 27.58], [-7.19, 5.54, 27.55], [-5.42, 3.5, 29.25], [1.81, 3.53, 7.37], [-16.25, 7.06, 8.89], [-14.44, 8.59, 8.89], [-14.44, 12.59, 8.89], [1.8, 3.53, 10.78], [-14.44, 7.06, 11.78], [-14.44, 10.59, 13.6], [1.81, 5.06, 13.6], [-16.25, 9.05, 13.6], [-14.44, 7.06, 15.39], [1.81, 3.53, 16.46], [-16.25, 7.06, 18.25], [-14.44, 8.59, 18.25], [-14.44, 12.58, 18.25], [1.81, 3.53, 20.04], [-14.44, 7.06, 21.11], [-14.44, 10.59, 22.9], [1.81, 5.06, 22.9], [-16.25, 9.05, 22.9], [-14.44, 7.06, 24.72], [-16.24, 10.59, 25.77], [-16.23, 7.05, 27.6], [0.02, 1.52, 27.59], [0.02, 5.52, 27.61], [-16.22, 10.55, 29.32], [-1.8, 3.53, 7.37], [1.8, 7.06, 8.89], [-0.0, 1.53, 8.89], [-0.0, 5.53, 8.89], [-1.81, 3.53, 10.78], [-18.05, 7.06, 11.78], [0.0, 3.53, 13.6], [-1.81, 5.06, 13.6], [-1.81, 1.99, 13.6], [3.61, 7.06, 15.39], [-1.81, 3.53, 16.46], [1.81, 7.06, 18.25], [0.0, 1.54, 18.25], [0.0, 5.52, 18.25], [-1.81, 3.53, 20.04], [3.61, 7.06, 21.11], [0.0, 3.53, 22.9], [-1.81, 5.06, 22.9], [-1.81, 1.99, 22.9], [-14.44, 14.11, 24.73], [-1.79, 3.52, 25.75], [1.82, 7.05, 27.61], [-3.6, 1.51, 27.59], [-3.6, 5.53, 27.56], [-1.83, 3.53, 29.21], [-13.58, 5.52, 52.31], [-10.01, 9.88, 53.1], [-11.27, 9.28, 50.67], [-11.64, 6.43, 50.53], [-13.18, 5.71, 48.27], [-9.88, 9.94, 48.27], [-11.39, 9.27, 45.96], [-11.71, 6.43, 45.96], [-13.18, 5.71, 43.65], [-9.88, 9.94, 43.66], [-11.39, 9.27, 41.35], [-11.71, 6.43, 41.35], [-13.18, 5.71, 39.04], [-9.88, 9.94, 39.05], [-11.39, 9.27, 36.74], [-11.71, 6.43, 36.74], [-13.08, 5.73, 34.34], [-9.89, 9.96, 34.42], [-11.84, 8.96, 32.66], [-11.86, 6.29, 31.84], [-15.74, 9.76, 52.31], [-15.78, 7.06, 53.1], [-13.44, 13.52, 50.67], [-13.81, 10.66, 50.53], [-15.34, 9.94, 48.27], [-15.65, 7.12, 48.27], [-13.55, 13.5, 45.96], [-13.88, 10.67, 45.96], [-15.34, 9.94, 43.65], [-15.65, 7.12, 43.66], [-13.55, 13.5, 41.35], [-13.88, 10.67, 41.35], [-15.34, 9.94, 39.04], [-15.65, 7.12, 39.05], [-13.55, 13.5, 36.74], [-13.88, 10.67, 36.74], [-15.35, 9.91, 34.48], [-15.61, 7.11, 34.45], [-14.01, 13.44, 32.66], [-14.03, 10.67, 32.12], [-5.64, 4.11, 52.31], [-2.07, 8.47, 53.1], [-3.33, 7.87, 50.67], [-3.7, 5.02, 50.53], [-5.23, 4.29, 48.27], [-1.93, 8.53, 48.27], [-3.45, 7.86, 45.96], [-3.77, 5.02, 45.96], [-5.23, 4.29, 43.65], [-1.93, 8.53, 43.66], [-3.45, 7.86, 41.35], [-3.77, 5.02, 41.35], [-5.23, 4.29, 39.04], [-1.93, 8.53, 39.05], [-3.45, 7.86, 36.74], [-3.77, 5.02, 36.74], [-5.17, 4.28, 34.39], [-1.94, 8.53, 34.41], [-3.91, 7.66, 32.58], [-3.79, 4.93, 32.01], [0.14, 6.93, 52.31], [0.1, 4.24, 53.1], [-1.16, 3.64, 50.67], [-1.53, 0.78, 50.53], [0.54, 7.12, 48.27], [0.23, 4.3, 48.27], [-1.28, 3.62, 45.96], [-1.6, 0.79, 45.96], [0.54, 7.12, 43.65], [0.23, 4.3, 43.66], [-1.28, 3.62, 41.35], [-1.6, 0.79, 41.35], [0.54, 7.12, 39.04], [0.23, 4.3, 39.05], [-1.28, 3.62, 36.74], [-1.6, 0.79, 36.74], [0.61, 7.25, 34.32], [0.31, 4.4, 34.51], [-1.62, 3.35, 32.85], [-1.77, 0.76, 31.82], [-7.8, 8.34, 52.31], [-7.84, 5.65, 53.1], [-9.11, 5.05, 50.67], [-5.87, 9.25, 50.53], [-7.4, 8.53, 48.27], [-7.71, 5.71, 48.27], [-9.22, 5.04, 45.96], [-5.93, 9.25, 45.96], [-7.4, 8.53, 43.65], [-7.71, 5.71, 43.66], [-9.22, 5.04, 41.35], [-5.93, 9.25, 41.35], [-7.4, 8.53, 39.04], [-7.71, 5.71, 39.05], [-9.22, 5.04, 36.74], [-5.93, 9.25, 36.74], [-7.43, 8.55, 34.45], [-7.65, 5.72, 34.47], [-9.67, 4.86, 32.77], [-6.16, 9.2, 32.01]], "largest_force_eV_per_A": 0.046}, "notes_on_the_results": {"warnings": ["The slab of K₂PtS₂ carries a field, by which its levels are put 0.16 eV higher at the interface than in its middle. The values are less sure for that.", "In r²SCAN's narrower gaps the two crystals' bands overlap, so charge that passes between them may make the offsets too small."]}, "run_times": ["structure search with the learned potential PET-MAD and D3 (250 atoms): 263 s on 16 vCPUs (AMD EPYC).", "r²SCAN+rVV10 potentials and edges of a bulk crystal in our DFT code, 2 runs (4 to 5 atoms): 4 to 10 s each on 16 vCPUs (AMD EPYC, Intel Xeon).", "HSE06 band edges of a bulk crystal in our DFT code, 2 runs (4 to 5 atoms): 8 to 16 s each on 16 vCPUs (AMD EPYC, Intel Xeon).", "r²SCAN+rVV10 relaxation of a slab in our DFT code, 2 runs (250 atoms): 1,048 to 1,737 s each on 60 vCPUs (Intel Xeon).", "r²SCAN+rVV10 single point of a slab in our DFT code, 2 runs (250 atoms): 851 to 2,609 s each on 60 vCPUs (Intel Xeon).", "r²SCAN+rVV10 relaxation of a slab in our DFT code, 3 runs (100 to 150 atoms): 147 to 241 s each on 16 vCPUs (Intel Xeon).", "r²SCAN+rVV10 single point of a slab in our DFT code, 3 runs (100 to 150 atoms): 213 to 288 s each on 16 vCPUs (Intel Xeon).", "r²SCAN+rVV10 relaxation of a slab in our DFT code, with no result as it stopped with an error, 4 runs: 842 to 1,250 s each on 16 vCPUs (Intel Xeon)."]}